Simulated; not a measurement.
{"series": "Adsorption of compounds of W on bare β-Ga₂O₃(010)", "what_changes": "the ligands", "about": "These values are gathered from the members' own records, and the series may have further members that aren't given here. A pair of members is compared in the methods that have both. The methods disagree on it if two put it in opposite orders, each by more than any stated margin, and it's otherwise too close to tell if one is within that margin. Signs are counted likewise. A percentage is null where the mean size is within the margin. Agreement between methods doesn't show that they're right.", "quantities": [{"quantity": "adsorption energy, in eV", "methods_and_checks": ["Plane-wave PAW DFT, with one adsorbate in a periodic slab's cell. A learned potential proposed the poses, r²SCAN+rVV10 relaxed the best, and the other functionals took its lowest structure, which they relaxed again on metals and left as it was elsewhere, so another form may be lower in them. Each value is for the lowest structure found in which the adsorbate stays whole, counted from the clean slab and the free adsorbate, and is negative for binding. A member that reacted in every start, or in effect in its lowest structure, is missing. Reactions weren't searched for and no barrier was calculated, so a member with no remark on a lower product may be only metastable too. Members can also differ in their cell, as each one's coverage shows, and unlike surfaces in their slab's thickness and in how fully they're ended."], "members": [{"member": "WCl5", "note": "0.7 per nm²; W bonded to the surface's O at 1.82 Å, with 1 Ga–O bond of the slab opened; counted from a metastable form of the clean slab; the search also met a lower product of a reaction, at -5.15 eV in r²SCAN+rVV10; its class is unchecked against measurements", "r²SCAN+rVV10": -3.93, "rev-vdW-DF2": -3.34, "RPBE-D3": -3.17, "HSE06-D3": -4.02, "ωB97M-V": -4.06}, {"member": "WF6", "note": "0.7 per nm²; W bonded to the surface's O at 1.77 Å, with 2 Ga–O bonds of the slab opened; counted from a metastable form of the clean slab; the search also met a lower product of a reaction, at -3.55 eV in r²SCAN+rVV10; its class is unchecked against measurements", "r²SCAN+rVV10": -2.76, "rev-vdW-DF2": -1.97, "RPBE-D3": -1.5, "HSE06-D3": -2.6, "ωB97M-V": -2.74}, {"member": "W(CO)6", "note": "0.7 per nm²; W bonded to the surface's Ga at 2.75 Å; counted from a metastable form of the clean slab; its class is unchecked against measurements", "r²SCAN+rVV10": -1.73, "rev-vdW-DF2": -1.16, "RPBE-D3": -0.71, "HSE06-D3": -1.73, "ωB97M-V": -1.79}, {"member": "W(NtBu)2(NMe2)2", "note": "0.5 per nm²; W bonded to the surface's O at 2.13 Å; counted from a metastable form of the clean slab; its class is unchecked against measurements", "r²SCAN+rVV10": -4.49, "rev-vdW-DF2": -3.73, "RPBE-D3": -3.33, "HSE06-D3": -4.31, "ωB97M-V": -4.65}], "agreement": {"margin": 0.05, "all methods": {"on_each_member's_sign": {"agree": 4, "disagree": 0}, "on_each_pair's_order": {"agree": 6, "disagree": 0}}, "rev-vdW-DF2 against r²SCAN+rVV10": {"on_each_member's_sign": {"agree": 4, "disagree": 0}, "on_each_pair's_order": {"agree": 6, "disagree": 0}, "mean_difference": 0.678, "mean_absolute_difference_as_percent_of_the_mean_size": 21.0, "mean_absolute_difference_in_changes_between_members_as_percent_of_their_mean_size": 8.8}, "RPBE-D3 against r²SCAN+rVV10": {"on_each_member's_sign": {"agree": 4, "disagree": 0}, "on_each_pair's_order": {"agree": 6, "disagree": 0}, "mean_difference": 1.05, "mean_absolute_difference_as_percent_of_the_mean_size": 32.5, "mean_absolute_difference_in_changes_between_members_as_percent_of_their_mean_size": 17.4}, "HSE06-D3 against r²SCAN+rVV10": {"on_each_member's_sign": {"agree": 4, "disagree": 0}, "on_each_pair's_order": {"agree": 6, "disagree": 0}, "mean_difference": 0.0625, "mean_absolute_difference_as_percent_of_the_mean_size": 3.3, "mean_absolute_difference_in_changes_between_members_as_percent_of_their_mean_size": 10.3}, "ωB97M-V against r²SCAN+rVV10": {"on_each_member's_sign": {"agree": 4, "disagree": 0}, "on_each_pair's_order": {"agree": 6, "disagree": 0}, "mean_difference": -0.0825, "mean_absolute_difference_as_percent_of_the_mean_size": 2.9, "mean_absolute_difference_in_changes_between_members_as_percent_of_their_mean_size": 6.5}}}]}